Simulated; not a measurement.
{"formula": "Mg5I2O12", "space_group": "P1", "property": "orbital make-up of the electronic states", "method": {"name": "r²SCAN, with Löwdin's projections of the states", "program": "our DFT code", "known_error": "In our tests on 61 crystals, our DFT code and VASP agreed within 0.05 eV on a centre and 1 point on a share nine times in ten, but another choice of orbitals often changes a share by 10 to 60% of itself, and typically moves a centre by 0.1 eV, or by 0.3 for an early metal's d and 0.7 for a metal's p."}, "notes": ["Our DFT code projects the states on free atoms' orbitals, made orthogonal by Löwdin's method, and our own script averages over energy, so counts and shares are approximate.", "A shell's centre is the mean energy of the middle 80% of its filled states, over all its element's atoms, and its marks are the means around their 10% and 90% points. Its count includes its share of the bonds, so a formally empty shell has one too.", "What a shell has below the lowest energy that is counted, as in the 2s bands of N, O and F, is left out, so its count can be short.", "Energies are from the valence-band top, and states are counted down to −12 eV. A shell may have gaps between its marks, so its centre is a mean and needn't be a level. Weight in a distant band can pull a mark far out, and the centre too.", "The shares of the highest filled and the lowest empty state are means over any states that are degenerate with them. Those within 0.3 eV can differ, since a flatter band nearby can outweigh that state.", "These states are calculated without spin–orbit coupling, which would split I 5p.", "The remaining notes are on the crystal's structure and ground state.", "The gap in r²SCAN is typically 20 to 30% too narrow, by our tests."], "caution": "Some of these results are doubtful; see the notes after them.", "values": {"filled_shells": {"I 5p": {"electrons_per_atom": 1.4, "centre_eV": -6.07, "lower_mark_eV": -6.5, "upper_mark_eV": -4.8}, "O 2p": {"electrons_per_atom": 5.2, "centre_eV": -2.23, "lower_mark_eV": -5.7, "upper_mark_eV": -0.4}}, "shares_within_0.3_eV_of_the_valence_band_top_percent": {"O 2p": 98, "the rest": 2}, "shares_within_0.3_eV_of_the_conduction_band_bottom_percent": {"O 2p": 44, "the rest": 56}, "shares_of_the_highest_filled_state_percent": {"O 2p": 98, "the rest": 2}, "shares_of_the_lowest_empty_state_percent": {"O 2p": 39, "the rest": 61}}, "structure": {"cell": {"a": 5.104, "b": 5.281, "c": 7.581, "alpha": 90.16, "beta": 89.24, "gamma": 89.84}, "sites": [["Mg", "1a", 0, 0, 0], ["Mg", "1a", 0.005, 0.4451, 0.7536], ["Mg", "1a", 0.4949, 0.3875, 0.5045], ["Mg", "1a", 0.5153, 0.9441, 0.2896], ["Mg", "1a", 0.5297, 0.4927, 0.0312], ["I", "1a", 0.0169, 0.4519, 0.2823], ["I", "1a", 0.5034, 0.9299, 0.7758], ["O", "1a", 0.1409, 0.3731, 0.05], ["O", "1a", 0.1956, 0.1076, 0.7527], ["O", "1a", 0.2003, 0.1747, 0.3637], ["O", "1a", 0.3244, 0.6282, 0.3279], ["O", "1a", 0.36, 0.6147, 0.7105], ["O", "1a", 0.38, 0.8621, 0.0124], ["O", "1a", 0.6119, 0.0166, 0.552], ["O", "1a", 0.6913, 0.215, 0.8646], ["O", "1a", 0.7124, 0.2656, 0.223], ["O", "1a", 0.7978, 0.7399, 0.8462], ["O", "1a", 0.8435, 0.7387, 0.1942], ["O", "1a", 0.8698, 0.5048, 0.5053]], "relaxed_in": "r²SCAN", "starting_structure": "a guess, made by putting other elements into another crystal's structure, and relaxing or resizing it with learned potentials"}, "ground_state": {"method": "r²SCAN", "program": "our DFT code", "energy_above_hull_meV_per_atom": 0, "magnetic_order": "none"}, "notes_on_the_results": {"notes": ["The rest of the states lies in shells that aren't named, such as most elements' outer s, or in no orbital, as between the atoms. At the conduction-band bottom it is so large that the named shells are a poor description. Most metals' empty p shells aren't projected on, so their neighbours' counts and shares take in part of that weight."]}, "run_times": {"this_property": ["Our DFT code, r²SCAN single point with density of states (19 atoms, 100 k-points, 968-point k-mesh for the density of states): 3.3 min on 16 vCPUs (Intel Xeon)."]}}